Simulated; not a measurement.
{"series": "Adsorption of the hydrides of Si, P, S and Cl on Ge(100)-(2×1), with one OH and one H on each dimer, and every OH on the same side of the row, beyond DFT", "what_changes": "the element", "about": "These values are gathered from the members' own records, and the series may have further members that aren't given here. A pair of members is compared in the methods that have both. The methods disagree on it if two put it in opposite orders, each by more than any stated margin, and it's otherwise too close to tell if one is within that margin. Signs are counted likewise. A percentage is null where the mean size is within the margin. Agreement between methods doesn't show that they're right.", "quantities": [{"quantity": "adsorption energy, in eV", "methods_and_checks": ["Plane-wave PAW DFT, with one adsorbate in a periodic slab's cell. A learned potential proposed the poses, r²SCAN+rVV10 relaxed the best, and the other functionals took its lowest structure, which they relaxed again on metals and left as it was elsewhere, so another form may be lower in them. Each value is for the lowest structure found in which the adsorbate stays whole, counted from the clean slab and the free adsorbate, and is negative for binding. A member that reacted in every start, or in effect in its lowest structure, is missing. Reactions weren't searched for and no barrier was calculated, so a member with no remark on a lower product may be only metastable too. Members can also differ in their cell, as each one's coverage shows, and unlike surfaces in their slab's thickness and in how fully they're ended. The methods beyond DFT are single points on r²SCAN+rVV10's structures. The RPA takes the whole slab and PBEsol's orbitals, and rSE adds renormalised single excitations. A CCSD(T)-corrected value is RPA+rSE's on the slab, or failing that r²SCAN+rVV10's, plus CCSD(T)'s difference from it on a capped cluster."], "members": [{"member": "SiH4", "note": "0.8 per nm²; no bond to the surface; in r²SCAN+rVV10 its class is unchecked against measurements; in RPA+rSE its class is unchecked against measurements", "RPA+rSE": -0.34, "RPA": -0.23, "r²SCAN+rVV10": -0.31, "rev-vdW-DF2": -0.28, "RPBE-D3": -0.26, "HSE06-D3": -0.37, "ωB97M-V": -0.35}, {"member": "H2S", "note": "0.8 per nm²; hydrogen-bonded; in r²SCAN+rVV10 its class is unchecked against measurements; in RPA+rSE its class is unchecked against measurements", "RPA+rSE": -0.46, "RPA": -0.33, "r²SCAN+rVV10": -0.46, "rev-vdW-DF2": -0.44, "RPBE-D3": -0.42, "HSE06-D3": -0.5, "ωB97M-V": -0.4}, {"member": "HCl", "note": "0.8 per nm²; hydrogen-bonded; the search also met a lower product of a reaction, at -1.23 eV in r²SCAN+rVV10; in r²SCAN+rVV10 its class is unchecked against measurements; in RPA+rSE its class is unchecked against measurements", "RPA+rSE": -0.37, "RPA": -0.23, "r²SCAN+rVV10": -0.41, "rev-vdW-DF2": -0.39, "RPBE-D3": -0.32, "HSE06-D3": -0.39, "ωB97M-V": -0.35}], "agreement": {"margin": 0.05, "all methods": {"on_each_member's_sign": {"agree": 3, "disagree": 0}, "on_each_pair's_order": {"agree": 0, "disagree": 0, "too_close_to_tell": 3}}, "RPA against RPA+rSE": {"on_each_member's_sign": {"agree": 3, "disagree": 0}, "on_each_pair's_order": {"agree": 2, "disagree": 0, "too_close_to_tell": 1}, "mean_difference": 0.127, "mean_absolute_difference_as_percent_of_the_mean_size": 32.5, "mean_absolute_difference_in_changes_between_members_as_percent_of_their_mean_size": 25.0}, "r²SCAN+rVV10 against RPA+rSE": {"on_each_member's_sign": {"agree": 3, "disagree": 0}, "on_each_pair's_order": {"agree": 1, "disagree": 0, "too_close_to_tell": 2}, "mean_difference": -0.00333, "mean_absolute_difference_as_percent_of_the_mean_size": 6.0, "mean_absolute_difference_in_changes_between_members_as_percent_of_their_mean_size": 58.3}, "rev-vdW-DF2 against RPA+rSE": {"on_each_member's_sign": {"agree": 3, "disagree": 0}, "on_each_pair's_order": {"agree": 1, "disagree": 0, "too_close_to_tell": 2}, "mean_difference": 0.02, "mean_absolute_difference_as_percent_of_the_mean_size": 8.5, "mean_absolute_difference_in_changes_between_members_as_percent_of_their_mean_size": 66.7}, "RPBE-D3 against RPA+rSE": {"on_each_member's_sign": {"agree": 3, "disagree": 0}, "on_each_pair's_order": {"agree": 2, "disagree": 0, "too_close_to_tell": 1}, "mean_difference": 0.0567, "mean_absolute_difference_as_percent_of_the_mean_size": 14.5, "mean_absolute_difference_in_changes_between_members_as_percent_of_their_mean_size": 33.3}, "HSE06-D3 against RPA+rSE": {"on_each_member's_sign": {"agree": 3, "disagree": 0}, "on_each_pair's_order": {"agree": 2, "disagree": 0, "too_close_to_tell": 1}, "mean_difference": -0.03, "mean_absolute_difference_as_percent_of_the_mean_size": 7.7, "mean_absolute_difference_in_changes_between_members_as_percent_of_their_mean_size": 16.7}, "ωB97M-V against RPA+rSE": {"on_each_member's_sign": {"agree": 3, "disagree": 0}, "on_each_pair's_order": {"agree": 0, "disagree": 0, "too_close_to_tell": 3}, "mean_difference": 0.0233, "mean_absolute_difference_as_percent_of_the_mean_size": 7.7, "mean_absolute_difference_in_changes_between_members_as_percent_of_their_mean_size": 58.3}}}]}